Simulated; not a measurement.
{"property": "how strain changes a point defect's energies", "host": "β-Si3N4", "formula": "Si3N4", "defect": "C on a site of N paired with a vacancy of N", "symbol": "C_N–v_N", "method": "Plane-wave PAW DFT, in a supercell of 168 sites with one k-point away from Γ, Gaussian smearing of 0.01 eV and no symmetry, at 0 K and without vibrations, dispersion or spin–orbit coupling. Each charge starts from its own lowest site, structure and spin, which a search of many sites, rebonded shapes and random moves had found in r²SCAN and HSE06, without strain and with an older build. HSE06 relaxed the atoms to 0.005 eV/Å without strain, and to 0.01 at each strain of the series. DD-r²SCAN and r²SCAN each moved the atoms again, without strain. Each method has its own lattice and elastic constants, and its cutoff's middle is 510 eV in HSE06, 570 eV in DD-r²SCAN and 570 eV in r²SCAN. DD-r²SCAN is a dielectric-dependent global hybrid on r²SCAN, whose 24.8% of exact exchange is the inverse of r²SCAN's optical permittivity. Each relaxed cell was searched for lower electronic states, with an open shell's net spin held. A strained one starts from the unstrained structure and magnetic order, so another form may come lower under strain. Dipoles come from the stress less the perfect supercell's, averaged over the defect's own symmetry. Charged formation energies have Kumagai and Oba's correction, with r²SCAN's static permittivity and its slope in the strain. Their dipoles take the band edge's own slope, in place of the program's estimated offset.", "known_error": "Against measurements, and as a share of their mean size, HSE06 missed the volumes of 12 dopants in Si, Ge, GaAs and diamond by 20% on average, the pressure shifts of 16 levels in Si, Ge, GaAs and InP by 19%, and the traceless dipoles of 6 defects in Si and diamond by 26%, with every clear sign right. Most of those levels' shifts are largely the band's own. No other host was checked, and so no oxide or nitride.", "definitions": "Strain and stress are positive in tension. The conventional cell's a lies along x and its b in the plane of x and y, and tensors are listed as xx, yy, zz, yz, xz and xy. The elastic dipole is minus the formation energy's slope in the strain, with the atoms' chemical potentials fixed. The relaxation volume is that energy's slope in the pressure, where 1 Å³ is 6.24 meV/GPa. It's the crystal's change of volume at a fixed number of sites. An atom's listed neighbours are only its nearest, and may leave out bonds that are over about a tenth longer. So these volumes and the series leave out the new site that a vacancy's atom may take elsewhere, which its formation volume and enthalpy would include. A charged defect's values depend on where its electrons go, and have the Fermi level tied to the valence band's top unless they name the conduction band. Where a strain splits either edge, dipoles and slopes take its mean, while the series takes the highest valence state and the lowest conduction one. Under biaxial strain the crystal is a film on the named plane with a free face, and under uniaxial stress a bar along the named direction with free sides, both by linear elasticity. Slopes are for the printed orientation under each equivalent plane or direction. The series takes at each sign the one that lowers the energy most, as if the defect could turn. Each charge is oriented and turned by itself, so the difference of two charges' printed slopes needn't be a level's. The values hold only for the printed form and its copies under the host's symmetry. Any form on an unlike site or along an unlike bond wasn't strained, though it can lie close in energy and have slopes of the other sign.", "notes": ["By the search it can also take the charge -3 and -2, at which it wasn't strained.", "All the methods share a supercell and k-point that needn't have the host's symmetry. Where an unpaired electron has nearly equal orbitals to choose from, that can pick one or turn the dipole."], "host_crystal": {"space_group": "P6_3/m", "a_b_c_Å": {"HSE06": [7.598, 7.598, 2.903], "DD-r²SCAN": [7.566, 7.566, 2.892], "r²SCAN": [7.605, 7.605, 2.906]}, "volume_per_atom_Å3": {"HSE06": 10.36, "DD-r²SCAN": 10.24, "r²SCAN": 10.4}, "bulk_modulus_GPa": {"HSE06": 257, "DD-r²SCAN": 269, "r²SCAN": 254}, "elastic_constants_in_HSE06_GPa": {"C11": 439, "C12": 199, "C13": 116, "C33": 571, "C44": 109, "C66": 120}, "band_gap_eV": {"HSE06": 5.78, "DD-r²SCAN": 7.01, "r²SCAN": 4.99}, "gap_under_pressure_meV_per_GPa": {"HSE06": 13.8, "DD-r²SCAN": 14.1, "r²SCAN": 14.4}, "dipole_to_add_per_unit_charge_for_the_conduction_band_in_HSE06_eV": [-4.3, -4.3, 21.1, 0.0, 0.0, 0.0]}, "states": [{"charge": 2, "net_spin_μB": 0, "structure_in_HSE06": {"point_group_within_0.1_Å": "m", "in_words": "One C has 3 Si at 1.68 to 1.78 Å, and lies on a site of N, which in the perfect crystal has 3 neighbours at a mean 1.73 Å. A site of N, which in the perfect crystal has 3 neighbours at a mean 1.73 Å, is empty, with 3 Si at 2.33 to 2.43 Å from its middle. The host's other largest moves are Si by 0.70 Å, Si by 0.65 Å and Si by 0.60 Å.", "nearest_atoms_Å": ["C 0.70 -1.16 0.00", "Si -0.98 -1.16 0.00", "Si 1.54 -1.70 -1.48", "Si 1.54 -1.70 1.48", "Si 1.48 2.10 0.00", "Si -2.66 2.60 0.00"]}, "Bader_charges_and_volumes_in_HSE06": "C -2.82 e and 20.4 Å³; the perfect host's N -2.39 e and 15.7 Å³; the perfect host's Si +3.19 e and 3.2 Å³", "elastic_dipole_eV": {"HSE06": [22.4, 14.3, 5.6, 0.0, 0.0, -0.4], "DD-r²SCAN": [23.1, 14.7, 5.3, 0.0, 0.0, -0.5], "r²SCAN": [22.2, 14.2, 5.3, 0.0, 0.0, -0.5]}, "relaxation_volume_Å3": {"HSE06": 9.0, "DD-r²SCAN": 8.8, "r²SCAN": 9.0}, "relaxation_volume_with_the_Fermi_level_at_the_conduction_band_Å3": {"HSE06": 13.4, "DD-r²SCAN": 13.3, "r²SCAN": 13.6}, "slopes_of_the_formation_energy": {"meV_per_%_of_biaxial_strain": {"(0 0 1)": {"HSE06": -344, "DD-r²SCAN": -357, "r²SCAN": -342}}, "meV_per_%_of_strain_under_uniaxial_stress": {"[1 0 0]": {"HSE06": -157, "DD-r²SCAN": -163, "r²SCAN": -156}, "[1 1 0]": {"HSE06": -65, "DD-r²SCAN": -66, "r²SCAN": -64}, "[0 1 0]": {"HSE06": -76, "DD-r²SCAN": -80, "r²SCAN": -77}}}}, {"charge": 0, "net_spin_μB": 0, "structure_in_HSE06": {"point_group_within_0.1_Å": "m", "in_words": "One C has 3 Si at 1.68 to 1.77 Å, and lies on a site of N, which in the perfect crystal has 3 neighbours at a mean 1.73 Å. A site of N, which in the perfect crystal has 3 neighbours at a mean 1.73 Å, is empty, with 2 Si at 1.58 Å and 1 Si at 2.19 Å from its middle. The host's other largest moves are Si by 0.46 Å.", "nearest_atoms_Å": ["C 0.70 -1.18 0.00", "Si -1.90 2.19 0.00", "Si 0.75 1.82 0.00", "Si -0.97 -0.99 0.00", "Si 1.53 -1.68 -1.48", "Si 1.53 -1.68 1.48"]}, "Bader_charges_and_volumes_in_HSE06": "C -2.84 e and 19.0 Å³", "elastic_dipole_eV": {"HSE06": [0.1, 0.0, 2.7, 0.0, 0.0, -0.2], "DD-r²SCAN": [0.4, 0.2, 3.0, 0.0, 0.0, -0.2], "r²SCAN": [0.8, 0.3, 3.1, 0.0, 0.0, -0.2]}, "relaxation_volume_Å3": {"HSE06": 0.5, "DD-r²SCAN": 0.7, "r²SCAN": 0.8}, "slopes_of_the_formation_energy": {"meV_per_%_of_biaxial_strain": {"(0 0 1)": {"HSE06": 10, "DD-r²SCAN": 6, "r²SCAN": 2}}, "meV_per_%_of_strain_under_uniaxial_stress": {"[1 0 0], [0 1 0]": {"HSE06": 2, "DD-r²SCAN": 0, "r²SCAN": -2}, "[1 1 0]": {"HSE06": 5, "DD-r²SCAN": 5, "r²SCAN": 5}}}}, {"charge": -1, "net_spin_μB": 1, "structure_in_HSE06": {"point_group_within_0.04_Å": "m", "in_words": "One C has 3 Si at 1.78 Å, and lies 0.26 Å from a site of N, which in the perfect crystal has 3 neighbours at a mean 1.73 Å. A site of N, which in the perfect crystal has 3 neighbours at a mean 1.73 Å, is empty, with 2 Si at 1.51 to 1.60 Å and 1 Si at 1.77 Å from its middle. The largest moments, in μB, are 0.36 on Si, 0.13 on Si and 0.11 on Si.", "nearest_atoms_Å": ["C 0.66 -1.08 0.00", "Si -1.92 1.92 0.00", "Si -1.01 -0.48 0.00", "Si 1.51 -1.71 -1.44", "Si 0.98 1.75 0.00", "Si 1.51 -1.71 1.43"]}, "Bader_charges_and_volumes_in_HSE06": "C -2.81 e and 19.2 Å³", "elastic_dipole_eV": {"HSE06": [8.3, -8.3, 3.2, 0.0, 0.0, 4.1], "DD-r²SCAN": [9.2, -8.3, 3.9, 0.0, 0.0, 4.0], "r²SCAN": [8.7, -7.6, 3.7, 0.0, 0.0, 3.9]}, "relaxation_volume_Å3": {"HSE06": 0.6, "DD-r²SCAN": 0.9, "r²SCAN": 1.0}, "relaxation_volume_with_the_Fermi_level_at_the_conduction_band_Å3": {"HSE06": -1.6, "DD-r²SCAN": -1.4, "r²SCAN": -1.3}, "slopes_of_the_formation_energy": {"meV_per_%_of_biaxial_strain": {"(0 0 1)": {"HSE06": 13, "DD-r²SCAN": 7, "r²SCAN": 4}}, "meV_per_%_of_strain_under_uniaxial_stress": {"[1 0 0]": {"HSE06": -114, "DD-r²SCAN": -123, "r²SCAN": -115}, "[1 1 0]": {"HSE06": 12, "DD-r²SCAN": 15, "r²SCAN": 12}, "[0 1 0]": {"HSE06": 113, "DD-r²SCAN": 114, "r²SCAN": 107}}}}], "levels": [{"transition": "(+2/0)", "above_the_valence_band_eV": {"HSE06": 1.1, "DD-r²SCAN": 1.62, "r²SCAN": 0.48}, "growth_of_its_distance_from_the_valence_band_meV_per_GPa": {"HSE06": -26, "DD-r²SCAN": -25, "r²SCAN": -25}, "growth_of_its_distance_from_the_conduction_band_meV_per_GPa": {"HSE06": 40, "DD-r²SCAN": 39, "r²SCAN": 40}}, {"transition": "(0/-1)", "above_the_valence_band_eV": {"HSE06": 3.51, "DD-r²SCAN": 4.06, "r²SCAN": 2.85}, "growth_of_its_distance_from_the_valence_band_meV_per_GPa": {"HSE06": 1, "DD-r²SCAN": 1, "r²SCAN": 1}, "growth_of_its_distance_from_the_conduction_band_meV_per_GPa": {"HSE06": 13, "DD-r²SCAN": 13, "r²SCAN": 13}}], "agreement_of_the_methods": "Each of the defect's volumes and slopes has 3 methods. Of the 17 that aren't close to zero, they agree on every sign, and their range is a median 6% of the largest size. They agree on the order of the charges' volumes.", "series_in_HSE06": {"hydrostatic_pressure": {"volume_change_%": [-1.5, 0.0, 1.5], "pressure_GPa": [3.96, 0.0, -3.74], "band_gap_eV": [5.837, 5.784, 5.731], "charge_+2": {"change_in_formation_energy_meV": [209, 0, -223], "the_same_at_the_conduction_band_meV": [316, 0, -329], "mean_distance_from_C_to_its_3_nearest_Si_Å": [1.742, 1.747, 1.752], "mean_distance_from_an_empty_site_of_N_to_its_neighbours_Å": [2.351, 2.378, 2.403]}, "charge_0": {"change_in_formation_energy_meV": [2, 0, -22], "mean_distance_from_C_to_its_3_nearest_Si_Å": [1.738, 1.743, 1.748], "mean_distance_from_an_empty_site_of_N_to_its_neighbours_Å": [1.751, 1.781, 1.809]}, "charge_-1": {"change_in_formation_energy_meV": [5, 0, -25], "mean_distance_from_C_to_its_3_nearest_Si_Å": [1.775, 1.78, 1.786], "mean_distance_from_an_empty_site_of_N_to_its_neighbours_Å": [1.605, 1.628, 1.651]}, "(+2/0)_above_the_valence_band_eV": [0.993, 1.097, 1.197], "(0/-1)_above_the_valence_band_eV": [3.514, 3.512, 3.509]}, "biaxial_strain_on_(0 0 1)": {"strain_%": [-2.0, -1.0, 0.0, 1.0, 2.0], "stress_GPa": [-12.24, -6.02, 0.0, 5.8, 11.34], "volume_change_per_unit_strain": 1.59, "band_gap_eV": [5.433, 5.61, 5.784, 5.918, 5.763], "rise_of_the_valence_top_beyond_its_mean_slope_meV": [2, 1, 0, 1, 4], "charge_+2": {"change_in_formation_energy_meV": [550, 312, 0, -370, -787], "the_same_at_the_conduction_band_meV": [-151, -36, 0, -101, -829], "mean_distance_from_C_to_its_3_nearest_Si_Å": [1.747, 1.745, 1.747, 1.749, 1.751], "mean_distance_from_an_empty_site_of_N_to_its_neighbours_Å": [2.287, 2.333, 2.378, 2.421, 2.464]}, "charge_0": {"change_in_formation_energy_meV": [-135, -37, 0, -15, -80], "mean_distance_from_C_to_its_3_nearest_Si_Å": [1.742, 1.741, 1.743, 1.746, 1.748], "mean_distance_from_an_empty_site_of_N_to_its_neighbours_Å": [1.665, 1.731, 1.781, 1.827, 1.873]}, "charge_-1": {"change_in_formation_energy_meV": [-127, -38, 0, -11, -71], "mean_distance_from_C_to_its_3_nearest_Si_Å": [1.773, 1.776, 1.78, 1.785, 1.79], "mean_distance_from_an_empty_site_of_N_to_its_neighbours_Å": [1.559, 1.593, 1.628, 1.664, 1.704]}, "(+2/0)_above_the_valence_band_eV": [0.754, 0.922, 1.097, 1.274, 1.45], "(0/-1)_above_the_valence_band_eV": [3.519, 3.511, 3.512, 3.516, 3.52]}, "uniaxial_stress_along_[1 0 0]_unless_another_is_named": {"strain_%": [-1.0, 0.0, 1.0], "stress_GPa": [-3.38, 0.0, 3.43], "volume_change_per_unit_strain": 0.46, "band_gap_eV": [5.732, 5.784, 5.831], "charge_+2": {"direction": ["[1 1 0]", null, "[1 0 0]"], "change_in_formation_energy_meV": [56, 0, -165], "the_same_at_the_conduction_band_meV": [-48, 0, -70], "mean_distance_from_C_to_its_3_nearest_Si_Å": [1.748, 1.747, 1.751], "mean_distance_from_an_empty_site_of_N_to_its_neighbours_Å": [2.365, 2.378, 2.39]}, "charge_0": {"direction": ["[1 1 0]", null, "[1 0 0]"], "change_in_formation_energy_meV": [-15, 0, -1], "mean_distance_from_C_to_its_3_nearest_Si_Å": [1.744, 1.743, 1.747], "mean_distance_from_an_empty_site_of_N_to_its_neighbours_Å": [1.759, 1.781, 1.785]}, "charge_-1": {"direction": ["[0 1 0]", null, "[1 0 0]"], "change_in_formation_energy_meV": [-123, 0, -129], "mean_distance_from_C_to_its_3_nearest_Si_Å": [1.782, 1.78, 1.789], "mean_distance_from_an_empty_site_of_N_to_its_neighbours_Å": [1.616, 1.628, 1.639]}, "(+2/0)_above_the_valence_band_eV": [1.061, 1.097, 1.178], "(0/-1)_above_the_valence_band_eV": [3.404, 3.512, 3.384]}}, "run_times": ["HSE06 relaxation and search for lower states of the perfect supercell, in the DFT code (168 atoms): 25 s on one H200.", "HSE06 relaxation and search for lower states, in the DFT code, 3 runs (167 atoms): 972 to 1,208 s each on 8 vCPUs (AMD EPYC, Intel Xeon).", "HSE06 relaxations and searches for lower states under strain of the perfect supercell, in the DFT code, 4 runs (168 atoms): 36 to 72 s each on one H200.", "HSE06 relaxations and searches for lower states under strain of the perfect supercell, in the DFT code (168 atoms): 38 s on one H100.", "HSE06 relaxations and searches for lower states under strain, in the DFT code, 3 runs (167 atoms): 14,135 to 19,567 s each on 8 vCPUs (Intel Xeon).", "DD-r²SCAN relaxation and search for lower states of the perfect supercell, in the DFT code (168 atoms): 33 s on one H100.", "DD-r²SCAN relaxation and search for lower states, in the DFT code, 3 runs (167 atoms): 1,619 to 3,394 s each on 8 vCPUs (Intel Xeon).", "r²SCAN relaxation and search for lower states of the perfect supercell, in the DFT code (168 atoms): 95 s on 8 vCPUs (AMD EPYC).", "r²SCAN relaxation and search for lower states, in the DFT code, 3 runs (167 atoms): 139 to 502 s each on 8 vCPUs (Intel Xeon)."]}